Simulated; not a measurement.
{"material": "Fm-3m Mg₂Sn(111) on I4/mmm Pr₂O₂Te(101)", "family": "junctions of semiconductors and insulators", "design": {"substrate": "Pr2O2Te", "film": "Mg2Sn", "fit": 1}, "method": "One abrupt interface between two stoichiometric slabs in vacuum, at 0 K, with the film strained to the substrate. Indices are on the axes of each space group's standard setting. Each crystal was relaxed beforehand in r²SCAN+rVV10 in VASP. The learned potential PET-MAD ranked its faces and endings, and with D3 chose the arrangement, and but for magnetic metals and some other magnets set the film's thinning and inner displacements and each slab's far face, which DFT holds as they are. r²SCAN+rVV10 in our DFT code (PAW, 480 eV, dipole correction) relaxed up to 6 Å on each side of the interface, and the same atoms of each slab alone, for up to three pairs of endings. The values are those of the pair with the highest work of separation less the cost of its two cuts, which is the potential's less what the bare slabs gain in DFT. Band edges are those of the unstrained bulk crystals in HSE06, plus any spin–orbit shift from r²SCAN in VASP, lined up by the atoms' potentials in each slab's middle, and followed to the interface along any field there.", "check_against_measurements": {"summary": "The valence offsets were compared with published measurements on 103 pairs, whatever face was measured, and the conduction offsets on 40, many of them derived from measured gaps. They were 0.91 and 0.93 eV off (root mean square). Half of the valence offsets were within 0.38 eV, but 19 missed by over 1 eV, and the worst by 3.9 eV. Sorted afterwards, those with a face that is said to be made neutral by a partly filled plane, or with a warning of a field, did no better than predicting no change, and those with a gap of over 6 eV were about 1.2 eV off. The work and the dipole are unchecked. About a fifth of the library was added after this comparison: most of its magnets, ordered alloys and semimetals, every crystal of over 24 atoms, and those with Pr, Nd or a noble gas.", "properties": {"valence offset": {"bar": "missed, with a mean error in a change of 0.92 eV, against a bar of 0.35 and 1.76 for predicting no change", "least_change_taken_as_resolved": "0.95 eV"}, "conduction offset": {"bar": "missed, with a mean error in a change of 0.70 eV, against a bar of 0.35 and 1.42 for predicting no change", "least_change_taken_as_resolved": "0.95 eV"}}}, "known_limit": "Our DFT code often warns that a k-mesh, which is shifted off Γ, lacks the crystal's symmetry. For 107 bulk crystals with that warning, the HSE06 gaps were within 0.1 eV of VASP's. Its effect on the slabs is untested.", "warnings": ["The 4f electrons of Pr are held in the core, as for a trivalent atom, by pslibrary's PAW files with an added f projector that was set by agreement with VASP.", "In real Pr₂O₂Te, 4f levels can lie inside this gap, which may then be narrower, and neither code has them.", "Nothing tests how far the two crystals would react in time, or whether this interface could be grown. Other faces, endings or oxygen contents can give very different values."], "caution": "Some of these results are doubtful; see the notes after them.", "substrate": {"formula": "Pr2O2Te", "space_group": "I4/mmm", "lattice_lengths_A": [4.078, 4.078, 12.969], "face": "(101)", "cells_in_the_ending": 1, "outer_planes_before_relaxing": "Pr, O at 0.4 Å, Te at 1.3 Å, O at 2.3 Å", "on_the_relaxed_bare_face": "each element's outermost atom lies at a depth of 0.0 Å for Pr, 0.1 Å for O and 1.1 Å for Te", "hse06_gap_eV": 2.25, "r2scan_rvv10_gap_without_spin_orbit_coupling_eV": 2.06, "spin_orbit_coupling_included": true, "bare_ionisation_energy_eV": 3.15, "bare_electron_affinity_eV": 0.91}, "film": {"formula": "Mg2Sn", "space_group": "Fm-3m", "lattice_lengths_A": [6.737, 6.737, 6.737], "face": "(111)", "cells_in_the_ending": 1, "outer_planes_before_relaxing": "Mg, Sn at 1.0 Å, Mg at 1.9 Å", "on_the_relaxed_bare_face": "each element's outermost atom lies at a depth of 0.0 Å for Mg and 0.7 Å for Sn", "note": "The lattice lengths are the unstrained crystal's, and the bare levels the strained film's.", "hse06_gap_eV": 0.04, "r2scan_rvv10_gap_without_spin_orbit_coupling_eV": 0.2, "spin_orbit_coupling_included": true, "bare_ionisation_energy_eV": 2.96, "bare_electron_affinity_eV": 2.92}, "fit": "6 cells of Mg₂Sn(111) on 4 of Pr₂O₂Te(101), with [1-21] along [010], in 110.9 Å² and 208 atoms; the film is strained by −1.1% and −4.9% in the plane and +1.6% along its normal", "values": {"valence_offset_eV": 1.92, "conduction_offset_eV": -0.29, "work_of_separation_J_per_m2": 1.07, "shortest_distance_across_A": 1.93, "interface_dipole_eV": 1.72, "alignment": "straddling (type I), with the lower conduction edge in Mg₂Sn and the higher valence edge in Mg₂Sn"}, "standard_errors": {}, "definitions": {"valence_offset_eV": "The film's valence edge less the substrate's.", "conduction_offset_eV": "The film's conduction edge less the substrate's.", "work_of_separation_J_per_m2": "The energy to part the interface into two relaxed slabs, with the film still strained.", "shortest_distance_across_A": "The shortest distance between an atom of the substrate and one of the film.", "interface_dipole_eV": "How far joining raises the film's levels against the substrate's, from where a common vacuum level puts them."}, "search": ["the learned potential PET-MAD, with D3's dispersion, relaxed 32 placings, and has a work of separation of 1.02 J/m² for this one", "Pr₂O₂Te ends, before relaxing and in one cell of its face, in Pr, O at 0.4 Å, Te at 1.3 Å, O at 2.3 Å", "Mg₂Sn ends, before relaxing and in one cell of its face, in Mg, Sn at 1.0 Å, Mg at 1.9 Å", "the potential has no spin, and was given La in place of Pr"], "other_endings": [], "bonding": "shortest distance across 1.93 Å (Mg–O, the film's atom first); contacts within 1.17 times their covalent radii and 0.7 Å of both atoms' shortest: Mg–O 3.6 per nm² at 1.93–2.02 Å, Mg–Te 0.9 per nm² at 3.13 Å, Sn–Pr 5.4 per nm² at 3.18–3.63 Å, Mg–Pr 3.6 per nm² at 3.42–3.77 Å", "structure": {"cell_A": [[-8.157, 0.0, 0.0], [0.0, -13.595, 0.0], [0.0, 0.0, 56.0]], "symbols": "Pr O Te O Pr Pr O Te O Pr Pr O Te O Pr Pr O Te O Pr Pr O Te O Pr Pr O Te O Pr Pr O Te O Pr Pr O Te O Pr Pr O Te O Pr Pr O Te O Pr Pr O Te O Pr Pr O Te O Pr Pr O Te O Pr Pr O Te O Pr Pr O Te O Pr Pr O Te O Pr Pr O Te O Pr Pr O Te O Pr Pr O Te O Pr Pr O Te O Pr Mg Sn Mg Mg Sn Mg Mg Sn Mg Mg Sn Mg Mg Sn Mg Mg Sn Mg Mg Sn Mg Mg Sn Mg Mg Sn Mg Mg Sn Mg Mg Sn Mg Mg Sn Mg Mg Sn Mg Mg Sn Mg Mg Sn Mg Mg Sn Mg Mg Sn Mg Mg Sn Mg Mg Sn Mg Mg Sn Mg Mg Sn Mg Mg Sn Mg Mg Sn Mg Mg Sn Mg Mg Sn Mg Mg Sn Mg Mg Sn Mg Mg Sn Mg Mg Sn Mg Mg Sn Mg Mg Sn Mg Mg Sn Mg Mg Sn Mg Mg Sn Mg Mg Sn Mg Mg Sn Mg", "substrate_atoms": 100, "positions_from_the_learned_potential_A": [[-6.12, -6.39, 7.28], [-4.08, -5.38, 7.42], [-6.12, -2.03, 8.35], [-6.12, -5.68, 9.39], [-4.08, -4.5, 9.65], [-4.08, -0.62, 11.03], [-4.08, -6.23, 11.34], [-6.12, -3.13, 12.33], [-4.08, -0.03, 13.3], [-4.08, -5.71, 13.66], [-4.08, -1.77, 14.89], [-6.12, -0.65, 15.25], [-6.12, -4.35, 16.22], [-4.08, -1.26, 17.19], [-6.12, -0.13, 17.55], [-4.08, -3.0, 18.78], [-6.12, -1.87, 19.14], [-6.12, -5.57, 20.11], [-4.06, -2.46, 21.11], [-6.09, -1.31, 21.44], [-4.04, -4.21, 22.71], [-6.04, -3.04, 23.13], [-6.28, -6.8, 24.32], [-3.89, -3.62, 25.1], [-6.0, -2.56, 25.46], [-2.04, -6.39, 7.28], [-0.0, -5.38, 7.42], [-2.04, -2.03, 8.35], [-2.04, -5.68, 9.39], [-8.16, -4.5, 9.65], [-0.0, -0.62, 11.03], [-8.16, -6.23, 11.34], [-2.04, -3.13, 12.33], [-0.0, -0.03, 13.3], [-8.16, -5.71, 13.66], [-0.0, -1.77, 14.89], [-2.04, -0.65, 15.25], [-2.04, -4.35, 16.22], [-0.0, -1.26, 17.19], [-2.04, -0.13, 17.55], [-0.0, -3.0, 18.78], [-2.04, -1.87, 19.14], [-2.04, -5.57, 20.11], [-8.11, -2.45, 21.12], [-2.02, -1.29, 21.39], [-8.09, -4.21, 22.68], [-1.99, -3.07, 22.98], [-2.16, -6.72, 24.05], [-8.11, -3.59, 25.0], [-1.95, -2.29, 25.14], [-4.08, -13.19, 7.28], [-2.04, -12.18, 7.42], [-4.08, -8.83, 8.35], [-4.08, -12.47, 9.39], [-2.04, -11.3, 9.65], [-2.04, -7.42, 11.03], [-2.04, -13.02, 11.34], [-4.08, -9.93, 12.33], [-2.04, -6.83, 13.3], [-2.04, -12.5, 13.66], [-2.04, -8.57, 14.89], [-4.08, -7.44, 15.25], [-4.08, -11.15, 16.22], [-2.04, -8.06, 17.19], [-4.08, -6.93, 17.55], [-2.04, -9.79, 18.78], [-4.08, -8.67, 19.14], [-4.08, -12.37, 20.11], [-2.06, -9.21, 21.09], [-4.11, -8.07, 21.41], [-2.09, -10.99, 22.57], [-4.14, -9.83, 23.03], [-4.03, -13.55, 24.03], [-2.15, -10.47, 24.94], [-4.11, -9.23, 25.28], [-0.0, -13.19, 7.28], [-6.12, -12.18, 7.42], [-8.16, -8.83, 8.35], [-8.16, -12.47, 9.39], [-6.12, -11.3, 9.65], [-6.12, -7.42, 11.03], [-6.12, -13.02, 11.34], [-0.0, -9.93, 12.33], [-6.12, -6.83, 13.3], [-6.12, -12.5, 13.66], [-6.12, -8.57, 14.89], [-0.0, -7.44, 15.25], [-0.0, -11.15, 16.22], [-6.12, -8.06, 17.19], [-8.16, -6.93, 17.55], [-6.12, -9.79, 18.78], [-0.0, -8.67, 19.14], [-0.0, -12.37, 20.11], [-6.15, -9.23, 21.12], [-0.02, -8.08, 21.43], [-6.16, -11.01, 22.69], [-0.06, -9.85, 23.05], [-8.06, -13.5, 24.17], [-6.18, -10.53, 25.04], [-0.11, -9.39, 25.33], [-5.35, -0.44, 48.72], [-6.74, -2.71, 47.96], [-8.11, -0.45, 46.86], [-6.73, -2.71, 44.99], [-8.11, -0.44, 43.96], [-5.41, -0.44, 42.94], [-8.1, -0.44, 41.01], [-5.39, -0.44, 40.0], [-6.77, -2.71, 38.99], [-5.38, -0.44, 37.06], [-6.75, -2.71, 36.05], [-8.13, -0.44, 35.04], [-6.74, -2.71, 33.11], [-8.11, -0.44, 32.1], [-5.37, -0.41, 31.0], [-7.85, -0.63, 29.06], [-5.28, -0.41, 28.09], [-0.15, -5.04, 26.28], [-5.35, -4.98, 48.72], [-6.74, -7.24, 47.96], [-8.11, -4.98, 46.86], [-6.73, -7.24, 44.99], [-8.11, -4.97, 43.96], [-5.41, -4.97, 42.94], [-8.1, -4.97, 41.01], [-5.39, -4.97, 40.0], [-6.77, -7.24, 38.99], [-5.38, -4.97, 37.06], [-6.75, -7.24, 36.05], [-8.13, -4.97, 35.04], [-6.74, -7.24, 33.11], [-8.11, -4.97, 32.1], [-5.43, -4.98, 31.05], [-0.03, -5.1, 29.31], [-5.63, -4.82, 28.14], [-6.63, -7.2, 27.36], [-1.27, -2.71, 48.72], [-2.66, -4.98, 47.96], [-4.03, -2.71, 46.86], [-2.65, -4.97, 44.99], [-4.03, -2.71, 43.96], [-1.33, -2.71, 42.94], [-4.02, -2.71, 41.01], [-1.32, -2.71, 40.0], [-2.69, -4.97, 38.99], [-1.3, -2.71, 37.06], [-2.67, -4.97, 36.05], [-4.05, -2.71, 35.04], [-2.66, -4.97, 33.11], [-4.03, -2.71, 32.1], [-1.35, -2.71, 31.05], [-4.08, -2.82, 29.15], [-1.36, -2.95, 28.21], [-3.44, -5.1, 26.43], [-5.35, -9.51, 48.72], [-6.74, -11.78, 47.96], [-8.11, -9.51, 46.86], [-6.73, -11.77, 44.99], [-8.11, -9.51, 43.96], [-5.41, -9.51, 42.94], [-8.1, -9.51, 41.01], [-5.39, -9.51, 40.0], [-6.77, -11.77, 38.99], [-5.38, -9.51, 37.06], [-6.75, -11.77, 36.05], [-8.13, -9.51, 35.04], [-6.74, -11.77, 33.11], [-8.11, -9.51, 32.1], [-5.43, -9.5, 31.06], [-0.01, -9.41, 29.19], [-5.51, -9.52, 28.24], [-6.31, -11.89, 26.52], [-1.27, -7.24, 48.72], [-2.66, -9.51, 47.96], [-4.03, -7.24, 46.86], [-2.65, -9.51, 44.99], [-4.03, -7.24, 43.96], [-1.33, -7.24, 42.94], [-4.02, -7.24, 41.01], [-1.32, -7.24, 40.0], [-2.69, -9.51, 38.99], [-1.3, -7.24, 37.06], [-2.67, -9.51, 36.05], [-4.05, -7.24, 35.04], [-2.66, -9.51, 33.11], [-4.03, -7.24, 32.1], [-1.38, -7.25, 31.02], [-4.03, -7.19, 29.04], [-1.41, -7.23, 27.88], [-2.1, -12.27, 25.7], [-1.27, -11.77, 48.72], [-2.66, -0.45, 47.96], [-4.03, -11.78, 46.86], [-2.65, -0.44, 44.99], [-4.03, -11.77, 43.96], [-1.33, -11.77, 42.94], [-4.02, -11.77, 41.01], [-1.32, -11.77, 40.0], [-2.69, -0.44, 38.99], [-1.3, -11.77, 37.06], [-2.67, -0.44, 36.05], [-4.05, -11.77, 35.04], [-2.66, -0.44, 33.11], [-4.03, -11.77, 32.1], [-1.31, -11.81, 31.03], [-3.9, -11.58, 29.05], [-0.99, -11.78, 28.14], [-2.54, -0.46, 28.24]], "relaxed_positions_A": [[-6.12, -6.39, 7.28], [-4.08, -5.38, 7.42], [-6.12, -2.03, 8.35], [-6.12, -5.68, 9.39], [-4.08, -4.5, 9.65], [-4.08, -0.62, 11.03], [-4.08, -6.23, 11.34], [-6.12, -3.13, 12.33], [-4.08, -0.03, 13.3], [-4.08, -5.71, 13.66], [-4.08, -1.77, 14.89], [-6.12, -0.65, 15.25], [-6.12, -4.35, 16.22], [-4.08, -1.26, 17.19], [-6.12, -0.13, 17.55], [-4.08, -3.0, 18.78], [-6.12, -1.87, 19.14], [-6.12, -5.57, 20.11], [-4.06, -2.5, 21.09], [-6.09, -1.37, 21.45], [-4.02, -4.21, 22.75], [-6.04, -3.07, 23.11], [-6.31, -6.85, 24.16], [-3.88, -3.64, 25.09], [-5.99, -2.55, 25.45], [-2.04, -6.39, 7.28], [0.0, -5.38, 7.42], [-2.04, -2.03, 8.35], [-2.04, -5.68, 9.39], [-8.16, -4.5, 9.65], [-0.0, -0.62, 11.03], [-8.16, -6.23, 11.34], [-2.04, -3.13, 12.33], [0.0, -0.03, 13.3], [-8.16, -5.71, 13.66], [0.0, -1.77, 14.89], [-2.04, -0.65, 15.25], [-2.04, -4.35, 16.22], [0.0, -1.26, 17.19], [-2.04, -0.13, 17.55], [0.0, -3.0, 18.78], [-2.04, -1.87, 19.14], [-2.04, -5.57, 20.11], [-8.11, -2.5, 21.1], [-2.01, -1.34, 21.42], [-8.09, -4.21, 22.73], [-1.98, -3.09, 22.99], [-2.19, -6.77, 23.93], [-8.11, -3.59, 25.0], [-1.96, -2.27, 25.17], [-4.08, -13.19, 7.28], [-2.04, -12.18, 7.42], [-4.08, -8.83, 8.35], [-4.08, -12.47, 9.39], [-2.04, -11.3, 9.65], [-2.04, -7.42, 11.03], [-2.04, -13.02, 11.34], [-4.08, -9.93, 12.33], [-2.04, -6.83, 13.3], [-2.04, -12.5, 13.66], [-2.04, -8.57, 14.89], [-4.08, -7.44, 15.25], [-4.08, -11.15, 16.22], [-2.04, -8.06, 17.19], [-4.08, -6.93, 17.55], [-2.04, -9.79, 18.78], [-4.08, -8.67, 19.14], [-4.08, -12.37, 20.11], [-2.08, -9.26, 21.08], [-4.13, -8.13, 21.42], [-2.12, -11.0, 22.62], [-4.16, -9.87, 23.01], [-4.03, -13.59, 23.91], [-2.23, -10.5, 24.97], [-4.14, -9.17, 25.25], [0.0, -13.19, 7.28], [-6.12, -12.18, 7.42], [-8.16, -8.83, 8.35], [-8.16, -12.47, 9.39], [-6.12, -11.3, 9.65], [-6.12, -7.42, 11.03], [-6.12, -13.02, 11.34], [0.0, -9.93, 12.33], [-6.12, -6.83, 13.3], [-6.12, -12.5, 13.66], [-6.12, -8.57, 14.89], [0.0, -7.44, 15.25], [0.0, -11.15, 16.22], [-6.12, -8.06, 17.19], [-8.16, -6.93, 17.55], [-6.12, -9.79, 18.78], [0.0, -8.67, 19.14], [0.0, -12.37, 20.11], [-6.17, -9.28, 21.09], [-0.04, -8.15, 21.45], [-6.19, -11.02, 22.74], [-0.09, -9.89, 23.05], [-8.12, -13.55, 24.04], [-6.19, -10.56, 25.06], [-0.15, -9.44, 25.37], [-5.27, -0.43, 48.65], [-6.65, -2.69, 47.89], [-8.03, -0.43, 46.78], [-6.64, -2.69, 44.91], [-8.03, -0.42, 43.88], [-5.33, -0.42, 42.87], [-8.01, -0.42, 40.94], [-5.31, -0.42, 39.93], [-6.69, -2.69, 38.92], [-5.29, -0.42, 36.99], [-6.67, -2.69, 35.98], [-8.05, -0.42, 34.97], [-6.65, -2.69, 33.04], [-8.03, -0.42, 32.03], [-5.27, -0.39, 30.93], [-7.66, -0.64, 28.96], [-5.07, -0.39, 27.88], [-0.11, -4.93, 26.39], [-5.27, -4.96, 48.65], [-6.65, -7.22, 47.89], [-8.03, -4.96, 46.78], [-6.64, -7.22, 44.91], [-8.03, -4.96, 43.88], [-5.33, -4.95, 42.87], [-8.01, -4.95, 40.94], [-5.31, -4.96, 39.93], [-6.69, -7.22, 38.92], [-5.29, -4.95, 36.99], [-6.67, -7.22, 35.98], [-8.05, -4.95, 34.97], [-6.65, -7.22, 33.04], [-8.03, -4.96, 32.03], [-5.36, -4.95, 31.01], [0.02, -5.15, 29.29], [-5.61, -4.76, 28.05], [-6.59, -7.16, 27.26], [-1.19, -2.69, 48.65], [-2.57, -4.96, 47.89], [-3.95, -2.69, 46.78], [-2.56, -4.96, 44.91], [-3.95, -2.69, 43.88], [-1.25, -2.69, 42.87], [-3.93, -2.69, 40.94], [-1.23, -2.69, 39.93], [-2.61, -4.95, 38.92], [-1.21, -2.69, 36.99], [-2.59, -4.96, 35.98], [-3.97, -2.69, 34.97], [-2.57, -4.95, 33.04], [-3.95, -2.69, 32.03], [-1.26, -2.7, 31.04], [-4.0, -2.81, 29.09], [-1.24, -2.93, 28.19], [-3.39, -5.11, 26.39], [-5.27, -9.49, 48.65], [-6.65, -11.76, 47.89], [-8.03, -9.49, 46.78], [-6.64, -11.75, 44.91], [-8.03, -9.49, 43.88], [-5.33, -9.49, 42.87], [-8.01, -9.49, 40.94], [-5.31, -9.49, 39.93], [-6.69, -11.75, 38.92], [-5.29, -9.49, 36.99], [-6.67, -11.75, 35.98], [-8.05, -9.49, 34.97], [-6.65, -11.75, 33.04], [-8.03, -9.49, 32.03], [-5.34, -9.47, 31.04], [0.08, -9.35, 29.14], [-5.39, -9.42, 28.2], [-6.3, -11.74, 26.69], [-1.19, -7.22, 48.65], [-2.57, -9.49, 47.89], [-3.95, -7.22, 46.78], [-2.56, -9.49, 44.91], [-3.95, -7.22, 43.88], [-1.25, -7.22, 42.87], [-3.93, -7.22, 40.94], [-1.23, -7.22, 39.93], [-2.61, -9.49, 38.92], [-1.21, -7.22, 36.99], [-2.59, -9.49, 35.98], [-3.97, -7.22, 34.97], [-2.57, -9.49, 33.04], [-3.95, -7.22, 32.03], [-1.3, -7.25, 31.01], [-3.96, -7.09, 28.99], [-1.37, -7.24, 27.7], [-2.33, -12.25, 25.81], [-1.19, -11.76, 48.65], [-2.57, -0.43, 47.89], [-3.95, -11.76, 46.78], [-2.56, -0.42, 44.91], [-3.95, -11.75, 43.88], [-1.25, -11.75, 42.87], [-3.93, -11.75, 40.94], [-1.23, -11.75, 39.93], [-2.61, -0.42, 38.92], [-1.21, -11.75, 36.99], [-2.59, -0.42, 35.98], [-3.97, -11.75, 34.97], [-2.57, -0.42, 33.04], [-3.95, -11.75, 32.03], [-1.21, -11.78, 30.99], [-3.8, -11.52, 28.99], [-0.86, -11.76, 28.07], [-2.37, -0.45, 28.44]], "largest_force_eV_per_A": 0.064}, "notes_on_the_results": {"warnings": ["r²SCAN all but closes Mg₂Sn's gap, so its edges are less sure.", "The joined cell has rearranged, moving an atom of Mg in Mg₂Sn by 3.0 Å, and another search could end elsewhere.", "The crystals have begun to react or mix, and the values include that. These atoms have lost at least half of their shortest bonds to their own crystal, and are bonded to the other: 1 Mg of Mg₂Sn (from Sn to O)."]}, "run_times": ["structure search with the learned potential PET-MAD and D3 (208 atoms): 446 s on 16 vCPUs (AMD EPYC).", "r²SCAN+rVV10 potentials and edges of a bulk crystal in our DFT code, 2 runs (3 to 5 atoms): 4 to 6 s each on 16 vCPUs (AMD EPYC).", "HSE06 band edges of a bulk crystal in our DFT code (5 atoms): 37 s on 16 vCPUs (Intel Xeon).", "HSE06 band edges of a bulk crystal in our DFT code (3 atoms): 6 s on 16 vCPUs (AMD EPYC).", "r²SCAN+rVV10 relaxation of a slab in our DFT code, 3 runs (100 to 208 atoms): 89 to 3,323 s each on 16 vCPUs (AMD EPYC, Intel Xeon).", "r²SCAN+rVV10 single point of a slab in our DFT code, 3 runs (100 to 208 atoms): 39 to 969 s each on 16 vCPUs (AMD EPYC, Intel Xeon)."]}